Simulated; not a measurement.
{"formula": "Tl2ScNb6Cl18", "space_group": "R-3", "property": "magnetic ground state among collinear orders", "method": {"name": "r²SCAN", "program": "dft", "known_error": "On insulators without a U in our tests, it told rightly whether a magnet has a net moment or is an antiferromagnet in 124 of 135, missed measured ordered moments by 0.4 μB on average, and gave an order to 9 of 22 that really have none. Its competing phases and elements may have used any of our builds. Put on one zero, their energies agreed within 0.13 meV per atom in nine of ten, but about one magnetic run in fifty ended in another state."}, "notes": ["The moments are spins alone, and a site's is that within a sphere whose radius is about 0.4 of its atom's shortest bond.", "The values with spin–orbit coupling rest on a further run, with no atom moved and the spins started along c. All the others leave it out."], "caution": "Some of these results are doubtful; see the notes after them.", "structure": {"cell": {"a": 9.3, "c": 25.281}, "sites": [["Tl", "6c", 0, 0, 0.2797], ["Sc", "3a", 0, 0, 0], ["Nb", "18f", 0.0462, 0.2023, 0.5449], ["Cl", "18f", 0.0267, 0.234, 0.9427], ["Cl", "18f", 0.0449, 0.2435, 0.1679], ["Cl", "18f", 0.0531, 0.2338, 0.3889]], "relaxed_in": "r²SCAN", "starting_structure": "a guess, made by putting other elements into another crystal's structure, and relaxing or resizing it with learned potentials"}, "values": {"magnetic_order": "ferromagnetic", "kind_of_order_is_decided_in_this_method": false, "net_moment_μB_per_formula_unit": 1.0, "magnetisation_T": 0.018, "site_moments_μB": {"Nb": 0.1}, "with_spin_orbit": {"net_spin_moment_μB_per_formula_unit": 0.99}, "without_it_on_the_same_k_points": {"net_spin_moment_μB_per_formula_unit": 1.0}, "list_of_orders": [{"order": "parallel spins", "energy_meV_per_magnetic_atom": 0}, {"order": "no moments", "energy_meV_per_magnetic_atom": 16.9}]}, "ground_state": {"method": "r²SCAN", "program": "dft", "energy_above_hull_meV_per_atom": 3}, "notes_on_the_results": {"notes": ["No state with opposed spins was obtained to compare with parallel ones, so the kind of order isn't decided.", "By their coarse meshes of k-points, the list's energies can be several meV off.", "This is the lowest state found from three collinear starts. The list's distances and energies, per Nb, are from rougher runs with fewer k-points, on the structure relaxed from parallel spins. With the two compared states relaxed and with the full k-points, the best other state lies 17.0 meV per Nb higher.", "In r²SCAN, a gap as narrow as this crystal's is often half the real one, or less."]}}